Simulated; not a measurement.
{"formula": "Mg2Ru7O18", "space_group": "P-1", "property": "altermagnetism and spin splitting", "method": {"name": "r²SCAN", "program": "dft", "known_error": "Its classing of a given order agreed with a second analysis for all 137 antiferromagnets in our tests, so it is as sure as the calculated order and structure."}, "notes": ["These values belong to the calculated collinear order, which may well not be the real one, and another order would have others.", "The remaining notes are on the crystal's structure and ground state.", "Without a U, r²SCAN can turn an insulating oxide or halide with moments into a metal.", "r²SCAN can give a metal moments that are too large, or that the real one lacks, and can choose the wrong order."], "caution": "The crystal's structure or ground state is in some doubt; see the notes after the results.", "values": {"is_altermagnet": false, "largest_spin_moment_within_a_sphere_μB": 1.16}, "structure": {"cell": {"a": 6.594, "b": 6.993, "c": 7.544, "alpha": 91.48, "beta": 97.14, "gamma": 115.72}, "sites": [["Mg", "2i", 0.417, 0.6754, 0.0201], ["Ru", "1a", 0, 0, 0], ["Ru", "2i", 0.1661, 0.3768, 0.6945], ["Ru", "2i", 0.2213, 0.8842, 0.6939], ["Ru", "2i", 0.3775, 0.2847, 0.3806], ["O", "2i", 0.0606, 0.2624, 0.9077], ["O", "2i", 0.0777, 0.1356, 0.2473], ["O", "2i", 0.0955, 0.748, 0.4637], ["O", "2i", 0.1578, 0.6252, 0.8094], ["O", "2i", 0.2682, 0.1624, 0.598], ["O", "2i", 0.3079, 0.0387, 0.932], ["O", "2i", 0.3218, 0.5174, 0.4852], ["O", "2i", 0.484, 0.0876, 0.3187], ["O", "2i", 0.4998, 0.4733, 0.1784]], "relaxed_in": "r²SCAN", "starting_structure": "a guess, made by putting other elements into another crystal's structure, and relaxing or resizing it with learned potentials"}, "ground_state": {"method": "r²SCAN", "program": "dft", "energy_above_hull_meV_per_atom": 122, "magnetic_order": "antiferromagnetic"}, "notes_on_the_results": {"notes": ["In the calculated order, spins are parallel out to 3.05 Å, and opposed in all of the Ru2–Ru4 pairs at 3.08 Å and in all of the Ru4–Ru4 pairs at 3.11 Å. An element's sites are numbered as they come in the structure. The real crystal's pattern can be another.", "It isn't an altermagnet, since a translation takes one spin's atoms to the other's, which makes the two spins' bands the same at every k-point. None of the orders that were searched is one.", "The remaining notes are on the crystal's structure and ground state.", "The ground state leaves out spin–orbit coupling, which is strong on Ru, and can change or remove the moments, and with them the order and any gap."]}}